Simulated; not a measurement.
{"formula": "RaPd2S4", "space_group": "P2_1/m", "property": "Bader charges", "method": {"name": "r²SCAN, with Bader's analysis of the density", "program": "our DFT code", "known_error": "In our tests on over 100 crystals, our DFT code's and VASP's mean charges of an element differed by 0.01 e in the median, and by about 0.3 e at most, in perchlorates, where our DFT code's match a calculation with all the electrons."}, "notes": ["Sites are numbered by element in the order of the structure's list, and are given only where an element's atoms differ by 0.05 e or more.", "A Bader charge is not an oxidation state: in a salt it's usually smaller, and in an alloy it also counts how the atoms share the space.", "Our own script averages the atoms' charges, and gives any maximum of the density on a bond between two like atoms of a non-metal or metalloid to those atoms.", "The values leave out spin–orbit coupling.", "The remaining notes are on the crystal's structure and ground state.", "Nearly all the compounds of Ra from which the hull is built are copies of like elements' compounds, so a missing competing phase is likelier than usual.", "The gap in r²SCAN is typically 20 to 30% too narrow, by our tests."], "structure": {"cell": {"a": 6.855, "b": 6.868, "c": 7.383, "beta": 110.81}, "sites": [["Ra", "2e", 0.2784, 0.25, 0.4906], ["Pd", "2a", 0, 0, 0], ["Pd", "2e", 0.5149, 0.25, 0.0106], ["S", "2e", 0.0211, 0.25, 0.7905], ["S", "2e", 0.7907, 0.25, 0.5146], ["S", "4f", 0.3655, 0.4966, 0.1362]], "relaxed_in": "r²SCAN", "starting_structure": "a guess, made by putting other elements into another crystal's structure, with its cell estimated from like compounds, by learned potentials and a fit to DFT's volumes"}, "values": {"mean_charges_e": {"Ra": 1.56, "Pd": 0.33, "S": -0.55}, "charges_of_unlike_sites_e": {"Pd1": 0.29, "Pd2": 0.36, "S1": -0.31, "S2": -0.67, "S3": -0.62}, "mean_basin_volumes_Å3": {"Ra": 30.3, "Pd": 19.6, "S": 23.2}}, "ground_state": {"method": "r²SCAN", "program": "our DFT code", "energy_above_hull_meV_per_atom": 0, "magnetic_order": "none"}, "run_times": {"this_property": ["Our DFT code, r²SCAN single point with Bader charges (14 atoms, 120 k-points): 66 s on 4 vCPUs (Intel Xeon)."]}}